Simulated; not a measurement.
{"formula": "FrBaSb", "space_group": "Pnma", "property": "Bader charges", "method": {"name": "r²SCAN+rVV10, with Bader's analysis of the density", "program": "our DFT code", "known_error": "In our tests on over 100 crystals, our DFT code's and VASP's mean charges of an element differed by 0.01 e in the median, and by about 0.3 e at most, in perchlorates, where our DFT code's match a calculation with all the electrons."}, "notes": ["A Bader charge is not an oxidation state: in a salt it's usually smaller, and in an alloy it also counts how the atoms share the space.", "Our own script averages the atoms' charges, and gives any maximum of the density on a bond between two like atoms of a non-metal or metalloid to those atoms.", "The values leave out spin–orbit coupling.", "The remaining notes are on the crystal's structure and ground state.", "Nearly all the compounds of Fr from which the hull is built are copies of like elements' compounds, so a missing competing phase is likelier than usual.", "The gap in r²SCAN+rVV10 is typically 20 to 30% too narrow, by our tests."], "structure": {"cell": {"a": 9.904, "b": 5.856, "c": 9.956}, "sites": [["Fr", "4c", 0.0081, 0.25, 0.1692], ["Ba", "4c", 0.152, 0.25, 0.5831], ["Sb", "4c", 0.3015, 0.25, 0.898]], "relaxed_in": "r²SCAN+rVV10", "starting_structure": "a guess, made by putting other elements into another crystal's structure, with its cell estimated from like compounds, by learned potentials and a fit to DFT's volumes"}, "values": {"mean_charges_e": {"Fr": 0.63, "Ba": 1.24, "Sb": -1.87}, "mean_basin_volumes_Å3": {"Fr": 47.9, "Ba": 33.2, "Sb": 63.3}}, "ground_state": {"method": "r²SCAN+rVV10", "program": "our DFT code", "energy_above_hull_meV_per_atom": 0, "magnetic_order": "none"}, "run_times": {"this_property": ["Our DFT code, r²SCAN+rVV10 single point with Bader charges (12 atoms, 72 k-points): 81 s on 4 vCPUs (Intel Xeon)."]}}